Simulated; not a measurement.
{"material": "P6₃/mmc Ru(0001) on Amm2 BaTiO₃(010)", "family": "metals on semiconductors and insulators", "design": {"substrate": "BaTiO3 Amm2", "film": "Ru", "fit": 1}, "method": "One abrupt interface between two stoichiometric slabs in vacuum, at 0 K, with the film strained to the substrate. Indices are on the axes of each space group's standard setting. Each crystal was relaxed beforehand in r²SCAN+rVV10 in VASP. The learned potential PET-MAD ranked its faces and endings, and with D3 chose the arrangement, and but for magnetic metals and some other magnets set the film's thinning and inner displacements and each slab's far face, which DFT holds as they are. r²SCAN+rVV10 in our DFT code (PAW, 480 eV, dipole correction) relaxed up to 6 Å on each side of the interface, and the same atoms of each slab alone, for up to three pairs of endings. The values are those of the pair with the highest work of separation less the cost of its two cuts, which is the potential's less what the bare slabs gain in DFT. Band edges are those of the unstrained bulk crystals in HSE06, plus any spin–orbit shift from r²SCAN in VASP, lined up by the atoms' potentials in each slab's middle, and followed to the interface along any field there.", "check_against_measurements": {"summary": "The barriers were compared with published measurements on 249 pairs, whatever face was measured and with a pair's two barriers related by its measured gap, and were 0.45 eV off for electrons and 0.53 for holes (root mean square), with the largest misses on wide gaps. Their differences between two substrates under one metal beat predicting none, though for electrons only narrowly without the gaps of over 5 eV, but those between two metals on one substrate didn't: they were 0.44 eV off against 0.38, though 70% of those measured at 0.2 eV or more had the right sign. The works were compared with those of 62 pairs, mostly from liquid drops on ceramics or glass and then raised by 28% (the median by which the solid metals' calculated surface energies exceed their liquids' measured surface tensions), and were 0.76 J/m² too high on average, most of all on nitrides, SiC and diamond, and their differences were worse than predicting none (1.04 against 0.54 J/m²). The dipole is unchecked. Where two metals' barriers were calculated to differ by 0.65 eV or more, the measured difference was typically a third of that, so a ranking of metals is the calculation's, and may not hold in real contacts. The 25 electron barriers that were calculated at 0.6 eV or less, with 1.5 eV or more for holes, were 0.5 eV too low on average. About a fifth of the library was added after this comparison: most of its magnets, ordered alloys and semimetals, every crystal of over 24 atoms, and those with Pr, Nd or a noble gas. Eleven electron barriers with those metals, seven of them Cr's, were then 0.77 eV off, or 0.43 without Cr on BN, which was 2.2 eV too low. Three more were stopped unfinished.", "properties": {"electron barrier": {"bar": "missed, with an error in a change of substrate of 0.63 eV, against a bar of 0.40 and 1.31 for predicting no change", "least_change_taken_as_resolved": "0.65 eV"}, "hole barrier": {"bar": "missed, with an error in a change of substrate of 0.80 eV, against a bar of 0.40 and 1.71 for predicting no change", "least_change_taken_as_resolved": "0.8 eV"}}, "failed": {"a barrier's change between two metals on one substrate": "an error of 0.44 eV, against a bar of 0.40 and 0.38 for predicting no change", "work of separation": "an error in a change of 1.04 J/m², against a bar of 0.45 and 0.54 for predicting no change"}}, "known_limit": "Against measurements of liquid metals on crystals with a gap, this method's works of separation did worse than predicting no change. They are those of ideal, clean faces, and can be many times the measured ones, above all on diamond, SiC and nitrides.", "warnings": ["Nothing tests how far the two crystals would react in time, or whether this interface could be grown. Other faces, endings or oxygen contents can give very different values."], "caution": "Some of these results are doubtful; see the notes after them.", "substrate": {"formula": "BaTiO3", "space_group": "Amm2", "lattice_lengths_A": [3.972, 5.668, 5.683], "face": "(010)", "cells_in_the_ending": 1, "outer_planes_before_relaxing": "O, BaTiO at 1.4 Å, O₂ at 2.8 Å (the cut goes through a plane of O₂, and leaves it partly filled, with O)", "on_the_relaxed_bare_face": "each element's outermost atom lies at a depth of 0.0 Å for O, 1.1 Å for Ba and 1.2 Å for Ti", "hse06_gap_eV": 3.52, "r2scan_rvv10_gap_without_spin_orbit_coupling_eV": 2.44, "spin_orbit_coupling_included": true, "bare_ionisation_energy_eV": 6.99, "bare_electron_affinity_eV": 3.48}, "film": {"formula": "Ru", "space_group": "P6_3/mmc", "lattice_lengths_A": [2.699, 2.699, 4.267], "face": "(0001)", "cells_in_the_ending": 1, "outer_planes_before_relaxing": "Ru, Ru at 2.1 Å", "note": "The lattice lengths are the unstrained crystal's, and the bare levels the strained film's.", "bare_work_function_eV": 5.16}, "fit": "11 cells of Ru(0001) on 3 of BaTiO₃(010), with [5-4-10] along [10-1], in 67.7 Å² and 171 atoms; the film is strained by +1.4% and −3.8% in the plane and +0.8% along its normal", "values": {"electron_barrier_eV": 0.19, "hole_barrier_eV": 3.33, "work_of_separation_J_per_m2": 1.31, "shortest_distance_across_A": 2.01, "interface_dipole_eV": 1.5}, "standard_errors": {"electron_barrier_eV": 0.2, "hole_barrier_eV": 0.2, "interface_dipole_eV": 0.2}, "definitions": {"electron_barrier_eV": "The substrate's conduction edge less the Fermi level.", "hole_barrier_eV": "The Fermi level less the substrate's valence edge.", "work_of_separation_J_per_m2": "The energy to part the interface into two relaxed slabs, with the film still strained.", "shortest_distance_across_A": "The shortest distance between an atom of the substrate and one of the film.", "interface_dipole_eV": "How far joining raises the film's levels against the substrate's, from where a common vacuum level puts them.", "standard_errors": "Rough allowances for tied endings, a field in a slab, charge in r²SCAN's bands or a semimetal's gap on the k-mesh. They aren't statistical, and leave out the method's own error."}, "search": ["the learned potential PET-MAD, with D3's dispersion, relaxed 32 placings, and has a work of separation of 1.33 J/m² for this one", "BaTiO₃ ends, before relaxing and in one cell of its face, in O, BaTiO at 1.4 Å, O₂ at 2.8 Å (the cut goes through a plane of O₂, and leaves it partly filled, with O)", "Ru ends, before relaxing and in one cell of its face, in Ru, Ru at 2.1 Å"], "other_endings": [], "bonding": "shortest distance across 2.01 Å (Ru–O, the film's atom first); contacts within 1.17 times their covalent radii and 0.7 Å of both atoms' shortest: Ru–O 5.9 per nm² at 2.01–2.22 Å, Ru–Ba 8.9 per nm² at 3.25–3.92 Å", "structure": {"cell_A": [[3.972, 5.683, 0.0], [-7.943, 5.683, 0.0], [0.0, 0.0, 46.08]], "symbols": "O Ba Ti O O O Ba Ti O O O Ba Ti O O O Ba Ti O O O Ba Ti O O O Ba Ti O O O Ba Ti O O O Ba Ti O O O Ba Ti O O O Ba Ti O O O Ba Ti O O O Ba Ti O O O Ba Ti O O O Ba Ti O O O Ba Ti O O O Ba Ti O O O Ba Ti O O O Ba Ti O O O Ba Ti O O O Ba Ti O O O Ba Ti O O Ru Ru Ru Ru Ru Ru Ru Ru Ru Ru Ru Ru Ru Ru Ru Ru Ru Ru Ru Ru Ru Ru Ru Ru Ru Ru Ru Ru Ru Ru Ru Ru Ru Ru Ru Ru Ru Ru Ru Ru Ru Ru Ru Ru Ru Ru Ru Ru Ru Ru Ru Ru Ru Ru Ru Ru Ru Ru Ru Ru Ru Ru Ru Ru Ru Ru", "substrate_atoms": 105, "positions_from_the_learned_potential_A": [[-1.99, 7.1, 7.04], [-3.97, 5.69, 8.1], [-1.98, 8.31, 8.28], [-3.98, 8.7, 8.2], [-1.99, 7.2, 9.7], [-5.96, 4.43, 9.58], [-3.97, 8.54, 11.08], [-5.95, 5.6, 11.03], [-3.97, 5.75, 11.03], [-5.96, 4.35, 12.45], [-1.99, 7.2, 12.49], [-3.97, 5.69, 13.89], [-1.99, 8.47, 13.89], [-3.97, 8.6, 13.89], [-1.99, 7.2, 15.28], [-5.96, 4.35, 15.33], [-3.97, 8.53, 16.72], [-5.96, 5.62, 16.72], [-3.97, 5.76, 16.72], [-5.96, 4.35, 18.12], [-1.99, 7.2, 18.16], [-3.97, 5.69, 19.56], [-1.99, 8.47, 19.56], [-3.97, 8.6, 19.56], [-1.99, 7.2, 20.96], [-5.96, 4.36, 21.06], [-3.96, 8.57, 22.35], [-5.91, 5.65, 22.4], [-4.01, 5.78, 22.44], [-5.98, 4.45, 23.89], [-1.99, 7.26, 23.75], [-3.99, 5.74, 25.35], [-1.94, 8.46, 25.11], [-4.02, 8.73, 25.16], [-2.09, 7.19, 26.39], [-5.96, 7.1, 7.04], [0.0, 0.01, 8.1], [-5.95, 8.31, 8.28], [-0.0, 3.01, 8.2], [-5.96, 7.2, 9.7], [1.98, 4.43, 9.58], [0.0, 2.85, 11.08], [1.99, 5.6, 11.03], [-0.0, 0.06, 11.03], [1.99, 4.35, 12.45], [-5.96, 7.2, 12.49], [0.0, 0.01, 13.89], [-5.96, 8.47, 13.89], [0.0, 2.92, 13.89], [-5.96, 7.2, 15.28], [1.99, 4.35, 15.33], [0.0, 2.85, 16.72], [1.99, 5.62, 16.72], [0.0, 0.08, 16.72], [1.99, 4.35, 18.12], [-5.96, 7.2, 18.16], [0.0, 0.01, 19.56], [-5.96, 8.47, 19.56], [0.0, 2.92, 19.56], [-5.96, 7.21, 20.98], [1.98, 4.36, 21.06], [0.02, 2.89, 22.36], [2.03, 5.66, 22.4], [-0.03, 0.1, 22.44], [1.96, 4.46, 23.91], [-5.97, 7.24, 23.85], [0.02, 0.09, 25.3], [-5.89, 8.5, 25.14], [-0.02, 3.06, 25.19], [-5.98, 7.34, 26.61], [1.98, 7.1, 7.04], [0.0, 5.69, 8.1], [-1.98, 2.63, 8.28], [-3.98, 3.01, 8.2], [-1.99, 1.51, 9.7], [-1.99, 4.43, 9.58], [-3.97, 2.85, 11.08], [-1.98, 5.6, 11.03], [-0.0, 5.75, 11.03], [-1.99, 4.35, 12.45], [-1.99, 1.51, 12.49], [0.0, 5.69, 13.89], [-1.99, 2.78, 13.89], [-3.97, 2.92, 13.89], [-1.99, 1.51, 15.28], [-1.99, 4.35, 15.33], [-3.97, 2.85, 16.72], [-1.99, 5.62, 16.72], [-0.0, 5.76, 16.72], [-1.99, 4.35, 18.12], [-1.99, 1.51, 18.16], [0.0, 5.69, 19.56], [-1.99, 2.78, 19.56], [-3.97, 2.92, 19.56], [-1.99, 1.51, 20.97], [-1.99, 4.36, 21.06], [-3.96, 2.89, 22.35], [-1.94, 5.66, 22.41], [-0.03, 5.78, 22.44], [-2.02, 4.48, 23.91], [-1.99, 1.59, 23.77], [0.0, 5.77, 25.35], [-1.92, 2.8, 25.12], [-4.02, 3.02, 25.21], [-1.95, 1.54, 26.42], [-6.07, 5.47, 39.04], [-4.53, 5.62, 36.97], [-6.08, 5.46, 34.81], [-4.54, 5.62, 32.67], [-6.11, 5.45, 30.53], [-4.55, 5.55, 28.5], [-1.74, 8.57, 39.04], [-4.17, 3.03, 36.97], [-1.75, 8.56, 34.81], [-4.18, 3.03, 32.68], [-1.75, 8.55, 30.5], [-4.17, 3.04, 28.44], [-3.9, 7.02, 39.04], [-2.37, 7.17, 36.97], [-3.91, 7.01, 34.81], [-2.38, 7.16, 32.67], [-3.91, 7.02, 30.5], [-2.35, 7.15, 28.38], [0.79, 7.53, 39.04], [-1.64, 2.0, 36.97], [0.78, 7.53, 34.81], [-1.64, 2.0, 32.68], [0.8, 7.53, 30.53], [-1.68, 1.98, 28.38], [-1.37, 5.98, 39.04], [0.16, 6.13, 36.97], [-1.39, 5.98, 34.81], [0.15, 6.13, 32.68], [-1.41, 5.98, 30.52], [0.13, 6.11, 28.52], [-3.54, 4.43, 39.04], [-2.01, 4.58, 36.97], [-3.55, 4.43, 34.81], [-2.01, 4.58, 32.68], [-3.56, 4.42, 30.53], [-2.01, 4.56, 28.45], [-0.65, 0.82, 39.04], [-7.06, 6.65, 36.97], [-0.67, 0.81, 34.81], [-7.07, 6.65, 32.67], [-0.66, 0.81, 30.48], [-7.03, 6.64, 28.41], [1.15, 4.95, 39.04], [2.69, 5.1, 36.97], [1.14, 4.94, 34.81], [2.69, 5.1, 32.68], [1.14, 4.93, 30.55], [2.67, 5.05, 28.45], [-1.01, 3.4, 39.04], [0.52, 3.55, 36.97], [-1.03, 3.39, 34.81], [0.52, 3.54, 32.68], [-1.03, 3.38, 30.52], [0.49, 3.58, 28.45], [-4.26, 9.6, 39.04], [-2.73, 9.75, 36.97], [-4.28, 9.59, 34.81], [-2.74, 9.74, 32.68], [-4.28, 9.58, 30.5], [-2.74, 9.76, 28.43], [1.51, 2.37, 39.04], [-4.89, 8.2, 36.97], [1.5, 2.36, 34.81], [-4.9, 8.2, 32.67], [1.5, 2.36, 30.51], [-4.96, 8.19, 28.38]], "relaxed_positions_A": [[-1.99, 7.1, 7.04], [-3.97, 5.69, 8.1], [-1.98, 8.31, 8.28], [-3.98, 8.7, 8.2], [-1.99, 7.2, 9.7], [-5.96, 4.43, 9.58], [-3.97, 8.54, 11.08], [-5.95, 5.6, 11.03], [-3.97, 5.75, 11.03], [-5.96, 4.35, 12.45], [-1.99, 7.2, 12.49], [-3.97, 5.69, 13.89], [-1.99, 8.47, 13.89], [-3.97, 8.6, 13.89], [-1.99, 7.2, 15.28], [-5.96, 4.35, 15.33], [-3.97, 8.53, 16.72], [-5.96, 5.62, 16.72], [-3.97, 5.76, 16.72], [-5.96, 4.35, 18.12], [-1.99, 7.2, 18.16], [-3.97, 5.69, 19.56], [-1.99, 8.47, 19.56], [-3.97, 8.6, 19.56], [-1.99, 7.2, 20.94], [-5.96, 4.36, 21.03], [-3.97, 8.56, 22.37], [-5.91, 5.64, 22.4], [-4.01, 5.78, 22.41], [-5.97, 4.44, 23.86], [-1.99, 7.25, 23.74], [-3.97, 5.73, 25.31], [-1.94, 8.45, 25.11], [-4.02, 8.69, 25.15], [-2.06, 7.18, 26.4], [-5.96, 7.1, 7.04], [0.0, 0.01, 8.1], [-5.95, 8.31, 8.28], [-0.0, 3.01, 8.2], [-5.96, 7.2, 9.7], [1.98, 4.43, 9.58], [0.0, 2.85, 11.08], [1.99, 5.6, 11.03], [-0.0, 0.06, 11.03], [1.99, 4.35, 12.45], [-5.96, 7.2, 12.49], [0.0, 0.01, 13.89], [-5.96, 8.47, 13.89], [0.0, 2.92, 13.89], [-5.96, 7.2, 15.28], [1.99, 4.35, 15.33], [0.0, 2.85, 16.72], [1.99, 5.62, 16.72], [0.0, 0.08, 16.72], [1.99, 4.35, 18.12], [-5.96, 7.2, 18.16], [0.0, 0.01, 19.56], [-5.96, 8.47, 19.56], [0.0, 2.92, 19.56], [-5.96, 7.2, 20.96], [1.98, 4.36, 21.04], [0.01, 2.88, 22.38], [2.03, 5.65, 22.4], [-0.03, 0.09, 22.41], [1.97, 4.44, 23.89], [-5.98, 7.22, 23.83], [0.03, 0.06, 25.28], [-5.91, 8.48, 25.16], [-0.01, 3.03, 25.19], [-5.98, 7.3, 26.62], [1.98, 7.1, 7.04], [0.0, 5.69, 8.1], [-1.98, 2.63, 8.28], [-3.98, 3.01, 8.2], [-1.99, 1.51, 9.7], [-1.99, 4.43, 9.58], [-3.97, 2.85, 11.08], [-1.98, 5.6, 11.03], [-0.0, 5.75, 11.03], [-1.99, 4.35, 12.45], [-1.99, 1.51, 12.49], [0.0, 5.69, 13.89], [-1.99, 2.78, 13.89], [-3.97, 2.92, 13.89], [-1.99, 1.51, 15.28], [-1.99, 4.35, 15.33], [-3.97, 2.85, 16.72], [-1.99, 5.62, 16.72], [0.0, 5.76, 16.72], [-1.99, 4.35, 18.12], [-1.99, 1.51, 18.16], [0.0, 5.69, 19.56], [-1.99, 2.78, 19.56], [-3.97, 2.92, 19.56], [-1.99, 1.51, 20.95], [-1.99, 4.36, 21.03], [-3.95, 2.88, 22.37], [-1.94, 5.65, 22.41], [-0.02, 5.78, 22.41], [-2.01, 4.46, 23.88], [-1.99, 1.57, 23.77], [0.0, 5.75, 25.29], [-1.93, 2.77, 25.16], [-4.0, 2.99, 25.2], [-1.95, 1.47, 26.42], [-6.08, 5.47, 39.04], [-4.54, 5.62, 36.97], [-6.09, 5.47, 34.81], [-4.54, 5.63, 32.65], [-6.12, 5.45, 30.49], [-4.56, 5.58, 28.5], [-1.74, 8.57, 39.04], [-4.18, 3.04, 36.97], [-1.76, 8.57, 34.81], [-4.19, 3.04, 32.64], [-1.76, 8.56, 30.49], [-4.19, 3.06, 28.41], [-3.91, 7.02, 39.04], [-2.37, 7.17, 36.97], [-3.92, 7.02, 34.81], [-2.38, 7.17, 32.64], [-3.93, 7.01, 30.51], [-2.35, 7.14, 28.39], [0.78, 7.54, 39.04], [-1.65, 2.01, 36.97], [0.77, 7.53, 34.81], [-1.65, 2.01, 32.65], [0.78, 7.53, 30.53], [-1.71, 1.98, 28.38], [-1.38, 5.99, 39.04], [0.15, 6.14, 36.97], [-1.39, 5.98, 34.81], [0.15, 6.14, 32.65], [-1.41, 5.97, 30.5], [0.12, 6.11, 28.52], [-3.55, 4.44, 39.04], [-2.01, 4.59, 36.97], [-3.56, 4.43, 34.81], [-2.01, 4.59, 32.65], [-3.57, 4.42, 30.49], [-2.01, 4.55, 28.44], [-0.66, 0.82, 39.04], [-7.07, 6.66, 36.97], [-0.67, 0.82, 34.81], [-7.08, 6.65, 32.64], [-0.67, 0.81, 30.48], [-7.02, 6.64, 28.41], [1.15, 4.96, 39.04], [2.68, 5.11, 36.97], [1.13, 4.95, 34.81], [2.68, 5.11, 32.65], [1.14, 4.94, 30.5], [2.68, 5.06, 28.45], [-1.02, 3.41, 39.04], [0.51, 3.56, 36.97], [-1.03, 3.4, 34.81], [0.51, 3.55, 32.64], [-1.04, 3.39, 30.5], [0.5, 3.59, 28.43], [-4.27, 9.61, 39.04], [-2.73, 9.76, 36.97], [-4.28, 9.6, 34.81], [-2.74, 9.75, 32.64], [-4.3, 9.59, 30.48], [-2.73, 9.76, 28.44], [1.51, 2.37, 39.04], [-4.9, 8.21, 36.97], [1.49, 2.37, 34.81], [-4.91, 8.21, 32.64], [1.49, 2.36, 30.51], [-4.97, 8.2, 28.38]], "largest_force_eV_per_A": 0.041}, "notes_on_the_results": {"warnings": ["BaTiO₃'s bare levels, and so the dipole, are those of its partly filled plane, and may be far from a real surface's. So may the line-up, where the crystals hardly bond.", "The Fermi level has reached r²SCAN's own conduction band, whose carriers hold it back, so the barriers are less sure. The edges are read just behind the relaxed atoms."]}, "run_times": ["structure search with the learned potential PET-MAD and D3 (171 atoms): 251 s on 16 vCPUs (AMD EPYC).", "r²SCAN+rVV10 potentials and edges of a bulk crystal in our DFT code (5 atoms): 17 s on 16 vCPUs (Intel Xeon).", "HSE06 band edges of a bulk crystal in our DFT code (5 atoms): 19 s on 16 vCPUs (Intel Xeon).", "r²SCAN+rVV10 relaxation of a slab in our DFT code, 3 runs (66 to 171 atoms): 38 to 293 s each on 16 vCPUs (AMD EPYC).", "r²SCAN+rVV10 single point of a slab in our DFT code (171 atoms): 517 s on 60 vCPUs (Intel Xeon).", "r²SCAN+rVV10 single point of a slab in our DFT code, 2 runs (66 to 105 atoms): 28 to 127 s each on 16 vCPUs (AMD EPYC)."]}